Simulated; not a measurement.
{"formula": "Pb2AtBr3", "space_group": "P3m1", "property": "Bader charges", "method": {"name": "r²SCAN+rVV10, with Bader's analysis of the density", "program": "our DFT code", "known_error": "In our tests on over 100 crystals, our DFT code's and VASP's mean charges of an element differed by 0.01 e in the median, and by about 0.3 e at most, in perchlorates, where our DFT code's match a calculation with all the electrons."}, "notes": ["Sites are numbered by element in the order of the structure's list, and are given only where an element's atoms differ by 0.05 e or more.", "A Bader charge is not an oxidation state: in a salt it's usually smaller, and in an alloy it also counts how the atoms share the space.", "Our own script averages the atoms' charges, and gives any maximum of the density on a bond between two like atoms of a non-metal or metalloid to those atoms.", "The values leave out spin–orbit coupling.", "The remaining notes are on the crystal's structure and ground state.", "Nearly all the compounds of At from which the hull is built are copies of like elements' compounds, so a missing competing phase is likelier than usual.", "Spin–orbit coupling, left out unless a result names it, is strong in At. In our r²SCAN tests it raised four astatides' formation energies by 0.2 eV per At atom, lowered KAtF₄'s by as much, and narrowed the astatides' gaps by up to 0.9 eV.", "The ground state's two gaps alone don't show whether spin–orbit coupling has inverted the bands.", "Without spin–orbit coupling, the gap in r²SCAN+rVV10 of a halide of Tl or Pb is typically about 10% too narrow.", "With spin–orbit coupling a gap in r²SCAN+rVV10 is usually too narrow, unless the bands are inverted, so it needn't be nearer the real one than the gap without."], "structure": {"cell": {"a": 4.476, "c": 25.837}, "sites": [["Pb", "1a", 0, 0, 0], ["Pb", "1a", 0, 0, 0.2642], ["Pb", "1b", "1/3", "2/3", 0.4992], ["Pb", "1b", "1/3", "2/3", 0.7634], ["At", "1a", 0, 0, 0.5786], ["At", "1c", "2/3", "1/3", 0.1848], ["Br", "1a", 0, 0, 0.8262], ["Br", "1b", "1/3", "2/3", 0.063], ["Br", "1b", "1/3", "2/3", 0.3265], ["Br", "1c", "2/3", "1/3", 0.4372], ["Br", "1c", "2/3", "1/3", 0.7005], ["Br", "1c", "2/3", "1/3", 0.9375]], "relaxed_in": "r²SCAN+rVV10", "starting_structure": "a guess, made by putting other elements into another crystal's structure, with its cell estimated from like compounds, by learned potentials and a fit to DFT's volumes"}, "values": {"mean_charges_e": {"Pb": 1.11, "At": -0.42, "Br": -0.6}, "charges_of_unlike_sites_e": {"Pb1": 1.2, "Pb2": 1.03, "Pb3": 1.03, "Pb4": 1.2}, "mean_basin_volumes_Å3": {"Pb": 26.2, "At": 51.4, "Br": 39.5}}, "ground_state": {"method": "r²SCAN+rVV10", "program": "our DFT code", "energy_above_hull_meV_per_atom": 34, "magnetic_order": "none"}, "run_times": {"this_property": ["Our DFT code, r²SCAN+rVV10 single point with Bader charges (12 atoms, 144 k-points): 2.1 min on 4 vCPUs (Intel Xeon)."]}}